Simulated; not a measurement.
{"series": "O replaced by 2 F, on bare anatase TiO₂(101)", "what_changes": "the coverage", "about": "These values are gathered from the members' own records, and the series may have further members that aren't given here. A pair of members is compared in the methods that have both. The methods disagree on it if two put it in opposite orders, each by more than any stated margin, and it's otherwise too close to tell if one is within that margin. Signs are counted likewise. A percentage is null where the mean size is within the margin. Agreement between methods doesn't show that they're right.", "quantities": [{"quantity": "the mean energy of O(surface) + 2 HF(g) → 2 F(surface) + H₂O(g), in eV", "methods_and_checks": ["r²SCAN+rVV10, on the lowest structures that a search on learned potentials and DFT's relaxations found. A mean or a change counts from the starting surface. RPBE, rev-vdW-DF2 and HSE06 are single points on the r²SCAN+rVV10 structures and lattice, and of those only rev-vdW-DF2 has dispersion. The cell keeps the untreated lattice, so a modified layer can be strained. Energies have no zero-point, thermal or spin–orbit terms, and none is a barrier. These values haven't been checked against measurements."], "members": [{"member": "0.9 per nm², or 1/6 for each (1×1) cell of the unreconstructed face", "note": "The added atoms lie on the surface, and break none of its back bonds.", "r²SCAN+rVV10": -1.55, "RPBE": -1.04, "rev-vdW-DF2": -1.3, "HSE06": -1.33}, {"member": "1.7 per nm², or 1/3 for each (1×1) cell of the unreconstructed face", "note": "The added atoms lie on the surface, and break none of its back bonds.", "r²SCAN+rVV10": -1.56, "RPBE": -1.06, "rev-vdW-DF2": -1.32, "HSE06": -1.34}, {"member": "2.6 per nm², or 1/2 for each (1×1) cell of the unreconstructed face", "note": "The added atoms lie on the surface, and break none of its back bonds.", "r²SCAN+rVV10": -1.55, "RPBE": -1.05, "rev-vdW-DF2": -1.31, "HSE06": -1.33}, {"member": "3.4 per nm², or 2/3 for each (1×1) cell of the unreconstructed face", "note": "The added atoms lie on the surface, and break none of its back bonds.", "r²SCAN+rVV10": -1.54, "RPBE": -1.05, "rev-vdW-DF2": -1.31, "HSE06": -1.31}, {"member": "5.2 per nm², or 1 for each (1×1) cell of the unreconstructed face", "note": "The added atoms lie on the surface, and break none of its back bonds.", "r²SCAN+rVV10": -1.53, "RPBE": -1.05, "rev-vdW-DF2": -1.3, "HSE06": -1.3}, {"member": "7.8 per nm², or 3/2 for each (1×1) cell of the unreconstructed face", "note": "Back bonds broken in the cell, besides those of the atoms that were exchanged: 1. Added atoms that lie beneath a neighbour: 6. Atoms other than H, N, O, S and halogens that lie over 1.2 Å from the starting places that they best match: 1 Ti (up to 3.2 Å; 1 lifted by over 1.5 Å, and at most 3.2).", "r²SCAN+rVV10": -1.3, "RPBE": -0.95, "rev-vdW-DF2": -1.11, "HSE06": -1.09}], "agreement": {"margin": 0.03, "all methods": {"on_each_member's_sign": {"agree": 6, "disagree": 0}, "on_each_pair's_order": {"agree": 5, "disagree": 0, "too_close_to_tell": 10}}, "RPBE against r²SCAN+rVV10": {"on_each_member's_sign": {"agree": 6, "disagree": 0}, "on_each_pair's_order": {"agree": 5, "disagree": 0, "too_close_to_tell": 10}, "mean_difference": 0.472, "mean_absolute_difference_as_percent_of_the_mean_size": 31.3, "mean_absolute_difference_in_changes_between_members_as_percent_of_their_mean_size": 63.5}, "rev-vdW-DF2 against r²SCAN+rVV10": {"on_each_member's_sign": {"agree": 6, "disagree": 0}, "on_each_pair's_order": {"agree": 5, "disagree": 0, "too_close_to_tell": 10}, "mean_difference": 0.23, "mean_absolute_difference_as_percent_of_the_mean_size": 15.3, "mean_absolute_difference_in_changes_between_members_as_percent_of_their_mean_size": 24.8}, "HSE06 against r²SCAN+rVV10": {"on_each_member's_sign": {"agree": 6, "disagree": 0}, "on_each_pair's_order": {"agree": 5, "disagree": 0, "too_close_to_tell": 10}, "mean_difference": 0.222, "mean_absolute_difference_as_percent_of_the_mean_size": 14.7, "mean_absolute_difference_in_changes_between_members_as_percent_of_their_mean_size": 9.5}}}, {"quantity": "the rise of the vacuum level over the slab's inside, in eV", "methods_and_checks": [{"for": ["0.9 per nm², or 1/6 for each (1×1) cell of the unreconstructed face", "1.7 per nm², or 1/3 for each (1×1) cell of the unreconstructed face", "2.6 per nm², or 1/2 for each (1×1) cell of the unreconstructed face", "3.4 per nm², or 2/3 for each (1×1) cell of the unreconstructed face", "5.2 per nm², or 1 for each (1×1) cell of the unreconstructed face"], "about": "r²SCAN+rVV10, on the lowest structures that a search on learned potentials and DFT's relaxations found. A mean or a change counts from the starting surface. RPBE, rev-vdW-DF2 and HSE06 are single points on the r²SCAN+rVV10 structures and lattice, and of those only rev-vdW-DF2 has dispersion. The cell keeps the untreated lattice, so a modified layer can be strained. Energies have no zero-point, thermal or spin–orbit terms, and none is a barrier. These values haven't been checked against measurements."}, {"for": ["7.8 per nm², or 3/2 for each (1×1) cell of the unreconstructed face"], "about": "r²SCAN+rVV10, on the lowest structures that a search on learned potentials and DFT's relaxations found. A mean or a change counts from the starting surface. RPBE, rev-vdW-DF2 and HSE06 are single points on the r²SCAN+rVV10 structures and lattice, and of those only rev-vdW-DF2 has dispersion. The cell keeps the untreated lattice, so a modified layer can be strained. Energies have no zero-point, thermal or spin–orbit terms, and none is a barrier. These values haven't been checked against measurements. A rebuilt layer's shift of levels depends on the structure that its search ended in, which all the methods share. In 76 such layers a second search moved it by a mean 22% (0.24 eV) in r²SCAN+rVV10, and by up to 2 eV, with a change of sign. It moved 78 plain overlayers' shifts by a mean 4%, and seven of those by 0.05 to 0.5 eV."}], "members": [{"member": "0.9 per nm², or 1/6 for each (1×1) cell of the unreconstructed face", "r²SCAN+rVV10": 0.38, "RPBE": 0.37, "rev-vdW-DF2": 0.36, "HSE06": 0.41}, {"member": "1.7 per nm², or 1/3 for each (1×1) cell of the unreconstructed face", "r²SCAN+rVV10": 0.73, "RPBE": 0.71, "rev-vdW-DF2": 0.69, "HSE06": 0.79}, {"member": "2.6 per nm², or 1/2 for each (1×1) cell of the unreconstructed face", "r²SCAN+rVV10": 1.04, "RPBE": 1.01, "rev-vdW-DF2": 0.98, "HSE06": 1.12}, {"member": "3.4 per nm², or 2/3 for each (1×1) cell of the unreconstructed face", "r²SCAN+rVV10": 1.35, "RPBE": 1.3, "rev-vdW-DF2": 1.26, "HSE06": 1.45}, {"member": "5.2 per nm², or 1 for each (1×1) cell of the unreconstructed face", "r²SCAN+rVV10": 1.9, "RPBE": 1.82, "rev-vdW-DF2": 1.77, "HSE06": 2.05}, {"member": "7.8 per nm², or 3/2 for each (1×1) cell of the unreconstructed face", "r²SCAN+rVV10": 1.84, "RPBE": 1.77, "rev-vdW-DF2": 1.72, "HSE06": 1.98}], "agreement": {"margin": 0.03, "all methods": {"on_each_member's_sign": {"agree": 6, "disagree": 0}, "on_each_pair's_order": {"agree": 15, "disagree": 0}}, "RPBE against r²SCAN+rVV10": {"on_each_member's_sign": {"agree": 6, "disagree": 0}, "on_each_pair's_order": {"agree": 15, "disagree": 0}, "mean_difference": -0.0433, "mean_absolute_difference_as_percent_of_the_mean_size": 3.6, "mean_absolute_difference_in_changes_between_members_as_percent_of_their_mean_size": 4.6}, "rev-vdW-DF2 against r²SCAN+rVV10": {"on_each_member's_sign": {"agree": 6, "disagree": 0}, "on_each_pair's_order": {"agree": 15, "disagree": 0}, "mean_difference": -0.0767, "mean_absolute_difference_as_percent_of_the_mean_size": 6.4, "mean_absolute_difference_in_changes_between_members_as_percent_of_their_mean_size": 7.3}, "HSE06 against r²SCAN+rVV10": {"on_each_member's_sign": {"agree": 6, "disagree": 0}, "on_each_pair's_order": {"agree": 15, "disagree": 0}, "mean_difference": 0.0933, "mean_absolute_difference_as_percent_of_the_mean_size": 7.7, "mean_absolute_difference_in_changes_between_members_as_percent_of_their_mean_size": 7.7}}}, {"quantity": "the energy to take off TiF₄(g), in eV", "methods_and_checks": ["r²SCAN+rVV10. Each value is one local removal from the lowest structure that a search found, with ligands from within 5 Å. What stays behind was only relaxed, so a value is an upper bound, and can jump by several eV between members with the atom that was within reach and how well its hole heals. All the methods share those structures, so their agreement doesn't make such a jump a trend in etching. None has been checked against a measurement. RPBE, rev-vdW-DF2 and HSE06 are single points on the r²SCAN+rVV10 structures and lattice, and of those only rev-vdW-DF2 has dispersion. The cell keeps the untreated lattice, so a modified layer can be strained. Energies have no zero-point, thermal or spin–orbit terms, and none is a barrier."], "members": [{"member": "1.7 per nm², or 1/3 for each (1×1) cell of the unreconstructed face", "note": "Bonds cut: 5 Ti–O and 5 Ti–F. It had 1 of its 4 ligands, and took 3 from other atoms.", "r²SCAN+rVV10": 5.8, "RPBE": 2.66, "rev-vdW-DF2": 4.75, "HSE06": 4.82}, {"member": "2.6 per nm², or 1/2 for each (1×1) cell of the unreconstructed face", "note": "Bonds cut: 4 Ti–O and 3 Ti–F. It had 2 of its 4 ligands, and took 2 from other atoms.", "r²SCAN+rVV10": 3.68, "RPBE": 1.22, "rev-vdW-DF2": 2.9, "HSE06": 2.78}, {"member": "3.4 per nm², or 2/3 for each (1×1) cell of the unreconstructed face", "note": "Bonds cut: 4 Ti–O and 3 Ti–F. It had 2 of its 4 ligands, and took 2 from other atoms.", "r²SCAN+rVV10": 3.65, "RPBE": 1.2, "rev-vdW-DF2": 2.87, "HSE06": 2.75}, {"member": "5.2 per nm², or 1 for each (1×1) cell of the unreconstructed face", "note": "Bonds cut: 4 Ti–O and 3 Ti–F. It had 2 of its 4 ligands, and took 2 from other atoms.", "r²SCAN+rVV10": 3.57, "RPBE": 1.14, "rev-vdW-DF2": 2.81, "HSE06": 2.64}, {"member": "7.8 per nm², or 3/2 for each (1×1) cell of the unreconstructed face", "note": "Bonds cut: 3 Ti–F. It had 4 of its 4 ligands already.", "r²SCAN+rVV10": 1.57, "RPBE": 0.0, "rev-vdW-DF2": 1.06, "HSE06": 0.78}], "agreement": {"margin": 0.03, "all methods": {"on_each_member's_sign": {"agree": 4, "disagree": 0, "too_close_to_tell": 1}, "on_each_pair's_order": {"agree": 9, "disagree": 0, "too_close_to_tell": 1}}, "RPBE against r²SCAN+rVV10": {"on_each_member's_sign": {"agree": 4, "disagree": 0, "too_close_to_tell": 1}, "on_each_pair's_order": {"agree": 9, "disagree": 0, "too_close_to_tell": 1}, "mean_difference": -2.41, "mean_absolute_difference_as_percent_of_the_mean_size": 66.0, "mean_absolute_difference_in_changes_between_members_as_percent_of_their_mean_size": 37.0}, "rev-vdW-DF2 against r²SCAN+rVV10": {"on_each_member's_sign": {"agree": 5, "disagree": 0}, "on_each_pair's_order": {"agree": 9, "disagree": 0, "too_close_to_tell": 1}, "mean_difference": -0.776, "mean_absolute_difference_as_percent_of_the_mean_size": 21.2, "mean_absolute_difference_in_changes_between_members_as_percent_of_their_mean_size": 12.8}, "HSE06 against r²SCAN+rVV10": {"on_each_member's_sign": {"agree": 5, "disagree": 0}, "on_each_pair's_order": {"agree": 9, "disagree": 0, "too_close_to_tell": 1}, "mean_difference": -0.9, "mean_absolute_difference_as_percent_of_the_mean_size": 24.6, "mean_absolute_difference_in_changes_between_members_as_percent_of_their_mean_size": 4.8}}}]}